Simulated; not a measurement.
{"series": "Selective deposition: each precursor on a layer of HexSH [hexanethiol] on amorphous Al₂O₃ with 7.2 OH per nm²", "what_changes": "the precursor", "about": "These values are gathered from the members' own records, and the series may have further members that aren't given here. A pair of members is compared in the methods that have both. The methods disagree on it if two put it in opposite orders, each by more than any stated margin, and it's otherwise too close to tell if one is within that margin. Signs are counted likewise. A percentage is null where the mean size is within the margin. Agreement between methods doesn't show that they're right.", "quantities": [{"quantity": "the whole precursor's adsorption energy on the full layer, in eV", "methods_and_checks": ["Plane-wave PAW DFT on slabs in the DFT code. Learned potentials proposed the structures, r²SCAN+rVV10 converged them, and any other method is a single point on those. Energies have no zero-point terms. Each member has the fastest of its searched reactions, by transition-state theory at 250 °C and 10 Pa, so the sort can change along the series. A product can fall back until its by-product leaves, or until a further step uses it up, which is assumed to take a second. An H atom that splits off an arriving molecule on a metal is assumed not to return. The layer is one packing in a small periodic cell, on an ideal slab, and a missing molecule repeats in every cell. A real layer has a range of gaps, and boundaries and dirt, and can spread aside to make room. A co-reactant can also change it, as by hydrolysing a silane's remaining ligands. So these numbers don't say whether a real film grows. No barrier in a layer has been checked against a measurement. Forty cases on layers were searched again, from another seed and with twice the effort. In r²SCAN+rVV10, 76 bound states moved by 0.06 eV on average (5% of the binding), and three were lower by 0.2 to 0.9 eV. 126 reactions' tops moved by 0.15 eV (13% of their mean distance from the gas's level): 12 were lower by 0.2 to 1.3 eV, and 14 higher by 0.2 to 1.0. So the fastest rate at 250 °C moved over a hundredfold on 17 of 75 faces. Both searches share their potentials and their rules for sites, and can miss the same path. These are calculated steps on ideal slabs, and no forecast of whether or where a film grows, even where the methods agree. A rule that we built on such steps called 22 of 50 published cases of selective deposition rightly (44%), where always saying “no selectivity” gets 25."], "members": [{"member": "Mo(CO)₆ [hexacarbonylmolybdenum]", "r²SCAN+rVV10": -0.45, "rev-vdW-DF2": -0.37, "optB88-vdW": -0.63, "HSE06-D3(BJ)": -0.49, "ωB97M-V": -0.47}, {"member": "MoCl₅ [molybdenum pentachloride]", "r²SCAN+rVV10": -0.55, "rev-vdW-DF2": -0.49, "optB88-vdW": -0.72, "HSE06-D3(BJ)": -0.57}, {"member": "MoO₂Cl₂ [dichlorodioxomolybdenum]", "r²SCAN+rVV10": -0.52, "rev-vdW-DF2": -0.31, "optB88-vdW": -0.5, "HSE06-D3(BJ)": -0.74, "ωB97M-V": -0.54}], "agreement": {"margin": 0.1, "all methods": {"on_each_member's_sign": {"agree": 3, "disagree": 0}, "on_each_pair's_order": {"agree": 0, "disagree": 2, "too_close_to_tell": 1}}, "rev-vdW-DF2 against r²SCAN+rVV10": {"on_each_member's_sign": {"agree": 3, "disagree": 0}, "on_each_pair's_order": {"agree": 0, "disagree": 0, "too_close_to_tell": 3}, "mean_difference": 0.117, "mean_absolute_difference_as_percent_of_the_mean_size": 23.0, "mean_absolute_difference_in_changes_between_members_as_percent_of_their_mean_size": null}, "optB88-vdW against r²SCAN+rVV10": {"on_each_member's_sign": {"agree": 3, "disagree": 0}, "on_each_pair's_order": {"agree": 0, "disagree": 0, "too_close_to_tell": 3}, "mean_difference": -0.11, "mean_absolute_difference_as_percent_of_the_mean_size": 24.3, "mean_absolute_difference_in_changes_between_members_as_percent_of_their_mean_size": null}, "HSE06-D3(BJ) against r²SCAN+rVV10": {"on_each_member's_sign": {"agree": 3, "disagree": 0}, "on_each_pair's_order": {"agree": 0, "disagree": 0, "too_close_to_tell": 3}, "mean_difference": -0.0933, "mean_absolute_difference_as_percent_of_the_mean_size": 18.4, "mean_absolute_difference_in_changes_between_members_as_percent_of_their_mean_size": null}, "ωB97M-V against r²SCAN+rVV10": {"on_each_member's_sign": {"agree": 2, "disagree": 0}, "on_each_pair's_order": {"agree": 0, "disagree": 0, "too_close_to_tell": 1}, "mean_difference": -0.02, "mean_absolute_difference_as_percent_of_the_mean_size": 4.1, "mean_absolute_difference_in_changes_between_members_as_percent_of_their_mean_size": null}}}, {"quantity": "the energy of the fastest reaction's top on the full layer, from the reactants, in eV", "methods_and_checks": ["Plane-wave PAW DFT on slabs in the DFT code. Learned potentials proposed the structures, r²SCAN+rVV10 converged them, and any other method is a single point on those. Energies have no zero-point terms. Each member has the fastest of its searched reactions, by transition-state theory at 250 °C and 10 Pa, so the sort can change along the series. A product can fall back until its by-product leaves, or until a further step uses it up, which is assumed to take a second. An H atom that splits off an arriving molecule on a metal is assumed not to return. The layer is one packing in a small periodic cell, on an ideal slab, and a missing molecule repeats in every cell. A real layer has a range of gaps, and boundaries and dirt, and can spread aside to make room. A co-reactant can also change it, as by hydrolysing a silane's remaining ligands. So these numbers don't say whether a real film grows. No barrier in a layer has been checked against a measurement. Forty cases on layers were searched again, from another seed and with twice the effort. In r²SCAN+rVV10, 76 bound states moved by 0.06 eV on average (5% of the binding), and three were lower by 0.2 to 0.9 eV. 126 reactions' tops moved by 0.15 eV (13% of their mean distance from the gas's level): 12 were lower by 0.2 to 1.3 eV, and 14 higher by 0.2 to 1.0. So the fastest rate at 250 °C moved over a hundredfold on 17 of 75 faces. Both searches share their potentials and their rules for sites, and can miss the same path. These are calculated steps on ideal slabs, and no forecast of whether or where a film grows, even where the methods agree. A rule that we built on such steps called 22 of 50 published cases of selective deposition rightly (44%), where always saying “no selectivity” gets 25."], "members": [{"member": "Mo(CO)₆ [hexacarbonylmolybdenum]", "note": "[C₆H₁₃S]* + Mo(CO)₆ → [C₆H₁₃S]Mo(CO)₅* + CO, where the inhibitor's group is in square brackets. Its top is a constrained structure, and no saddle.", "r²SCAN+rVV10": 2.46, "rev-vdW-DF2": 2.69, "optB88-vdW": 2.32, "HSE06-D3(BJ)": 2.76, "ωB97M-V": 2.65}, {"member": "MoCl₅ [molybdenum pentachloride]", "note": "[C₆H₁₃S]* + MoCl₅ → Cl* + [C₆H₁₃S]MoCl₄, where the inhibitor's group is in square brackets. Its top is a constrained structure, and no saddle.", "r²SCAN+rVV10": 0.16, "rev-vdW-DF2": 0.36, "optB88-vdW": 0.05, "HSE06-D3(BJ)": 0.18}, {"member": "MoO₂Cl₂ [dichlorodioxomolybdenum]", "note": "[C₆H₁₃S]* + MoO₂Cl₂ → Cl* + [C₆H₁₃S]MoO₂Cl, where the inhibitor's group is in square brackets. Its top is a constrained structure, and no saddle. Somewhere on its path other bonds changed too, or an inhibitor was pushed up.", "r²SCAN+rVV10": -0.12, "rev-vdW-DF2": 0.01, "optB88-vdW": -0.21, "HSE06-D3(BJ)": -0.3, "ωB97M-V": -0.14}], "agreement": {"margin": 0.1, "all methods": {"on_each_member's_sign": {"agree": 1, "disagree": 0, "too_close_to_tell": 2}, "on_each_pair's_order": {"agree": 3, "disagree": 0}}, "rev-vdW-DF2 against r²SCAN+rVV10": {"on_each_member's_sign": {"agree": 2, "disagree": 0, "too_close_to_tell": 1}, "on_each_pair's_order": {"agree": 3, "disagree": 0}, "mean_difference": 0.187, "mean_absolute_difference_as_percent_of_the_mean_size": 20.4, "mean_absolute_difference_in_changes_between_members_as_percent_of_their_mean_size": 3.9}, "optB88-vdW against r²SCAN+rVV10": {"on_each_member's_sign": {"agree": 2, "disagree": 0, "too_close_to_tell": 1}, "on_each_pair's_order": {"agree": 3, "disagree": 0}, "mean_difference": -0.113, "mean_absolute_difference_as_percent_of_the_mean_size": 12.4, "mean_absolute_difference_in_changes_between_members_as_percent_of_their_mean_size": 1.9}, "HSE06-D3(BJ) against r²SCAN+rVV10": {"on_each_member's_sign": {"agree": 3, "disagree": 0}, "on_each_pair's_order": {"agree": 3, "disagree": 0}, "mean_difference": 0.0467, "mean_absolute_difference_as_percent_of_the_mean_size": 18.2, "mean_absolute_difference_in_changes_between_members_as_percent_of_their_mean_size": 18.6}, "ωB97M-V against r²SCAN+rVV10": {"on_each_member's_sign": {"agree": 2, "disagree": 0}, "on_each_pair's_order": {"agree": 1, "disagree": 0}, "mean_difference": 0.085, "mean_absolute_difference_as_percent_of_the_mean_size": 8.1, "mean_absolute_difference_in_changes_between_members_as_percent_of_their_mean_size": 8.1}}}, {"quantity": "the whole precursor's adsorption energy on the layer with one molecule missing, in eV", "methods_and_checks": ["Plane-wave PAW DFT on slabs in the DFT code. Learned potentials proposed the structures, r²SCAN+rVV10 converged them, and any other method is a single point on those. Energies have no zero-point terms. Each member has the fastest of its searched reactions, by transition-state theory at 250 °C and 10 Pa, so the sort can change along the series. A product can fall back until its by-product leaves, or until a further step uses it up, which is assumed to take a second. An H atom that splits off an arriving molecule on a metal is assumed not to return. The layer is one packing in a small periodic cell, on an ideal slab, and a missing molecule repeats in every cell. A real layer has a range of gaps, and boundaries and dirt, and can spread aside to make room. A co-reactant can also change it, as by hydrolysing a silane's remaining ligands. So these numbers don't say whether a real film grows. No barrier in a layer has been checked against a measurement. Forty cases on layers were searched again, from another seed and with twice the effort. In r²SCAN+rVV10, 76 bound states moved by 0.06 eV on average (5% of the binding), and three were lower by 0.2 to 0.9 eV. 126 reactions' tops moved by 0.15 eV (13% of their mean distance from the gas's level): 12 were lower by 0.2 to 1.3 eV, and 14 higher by 0.2 to 1.0. So the fastest rate at 250 °C moved over a hundredfold on 17 of 75 faces. Both searches share their potentials and their rules for sites, and can miss the same path. These are calculated steps on ideal slabs, and no forecast of whether or where a film grows, even where the methods agree. A rule that we built on such steps called 22 of 50 published cases of selective deposition rightly (44%), where always saying “no selectivity” gets 25."], "members": [{"member": "Mo(CO)₆ [hexacarbonylmolybdenum]", "r²SCAN+rVV10": -0.55, "rev-vdW-DF2": -0.46, "optB88-vdW": -0.73, "HSE06-D3(BJ)": -0.58, "ωB97M-V": -0.59}, {"member": "MoCl₅ [molybdenum pentachloride]", "r²SCAN+rVV10": -0.9, "rev-vdW-DF2": -0.71, "optB88-vdW": -1.05, "HSE06-D3(BJ)": -0.91}, {"member": "MoO₂Cl₂ [dichlorodioxomolybdenum]", "r²SCAN+rVV10": -1.1, "rev-vdW-DF2": -0.89, "optB88-vdW": -1.08, "HSE06-D3(BJ)": -1.31}], "agreement": {"margin": 0.1, "all methods": {"on_each_member's_sign": {"agree": 3, "disagree": 0}, "on_each_pair's_order": {"agree": 2, "disagree": 0, "too_close_to_tell": 1}}, "rev-vdW-DF2 against r²SCAN+rVV10": {"on_each_member's_sign": {"agree": 3, "disagree": 0}, "on_each_pair's_order": {"agree": 3, "disagree": 0}, "mean_difference": 0.163, "mean_absolute_difference_as_percent_of_the_mean_size": 19.2, "mean_absolute_difference_in_changes_between_members_as_percent_of_their_mean_size": 21.8}, "optB88-vdW against r²SCAN+rVV10": {"on_each_member's_sign": {"agree": 3, "disagree": 0}, "on_each_pair's_order": {"agree": 2, "disagree": 0, "too_close_to_tell": 1}, "mean_difference": -0.103, "mean_absolute_difference_as_percent_of_the_mean_size": 13.7, "mean_absolute_difference_in_changes_between_members_as_percent_of_their_mean_size": 36.4}, "HSE06-D3(BJ) against r²SCAN+rVV10": {"on_each_member's_sign": {"agree": 3, "disagree": 0}, "on_each_pair's_order": {"agree": 3, "disagree": 0}, "mean_difference": -0.0833, "mean_absolute_difference_as_percent_of_the_mean_size": 9.8, "mean_absolute_difference_in_changes_between_members_as_percent_of_their_mean_size": 36.4}}}, {"quantity": "the energy of the fastest reaction's top on the layer with one molecule missing, from the reactants, in eV", "methods_and_checks": ["Plane-wave PAW DFT on slabs in the DFT code. Learned potentials proposed the structures, r²SCAN+rVV10 converged them, and any other method is a single point on those. Energies have no zero-point terms. Each member has the fastest of its searched reactions, by transition-state theory at 250 °C and 10 Pa, so the sort can change along the series. A product can fall back until its by-product leaves, or until a further step uses it up, which is assumed to take a second. An H atom that splits off an arriving molecule on a metal is assumed not to return. The layer is one packing in a small periodic cell, on an ideal slab, and a missing molecule repeats in every cell. A real layer has a range of gaps, and boundaries and dirt, and can spread aside to make room. A co-reactant can also change it, as by hydrolysing a silane's remaining ligands. So these numbers don't say whether a real film grows. No barrier in a layer has been checked against a measurement. Forty cases on layers were searched again, from another seed and with twice the effort. In r²SCAN+rVV10, 76 bound states moved by 0.06 eV on average (5% of the binding), and three were lower by 0.2 to 0.9 eV. 126 reactions' tops moved by 0.15 eV (13% of their mean distance from the gas's level): 12 were lower by 0.2 to 1.3 eV, and 14 higher by 0.2 to 1.0. So the fastest rate at 250 °C moved over a hundredfold on 17 of 75 faces. Both searches share their potentials and their rules for sites, and can miss the same path. These are calculated steps on ideal slabs, and no forecast of whether or where a film grows, even where the methods agree. A rule that we built on such steps called 22 of 50 published cases of selective deposition rightly (44%), where always saying “no selectivity” gets 25."], "members": [{"member": "Mo(CO)₆ [hexacarbonylmolybdenum]", "note": "[C₆H₁₃S]* + Mo(CO)₆ → [C₆H₁₃S]Mo(CO)₅* + CO, where the inhibitor's group is in square brackets. Somewhere on its path other bonds changed too, or an inhibitor was pushed up.", "r²SCAN+rVV10": 1.82, "rev-vdW-DF2": 2.06, "optB88-vdW": 1.62, "HSE06-D3(BJ)": 1.88, "ωB97M-V": 1.64}, {"member": "MoCl₅ [molybdenum pentachloride]", "note": "[C₆H₁₃S]* + MoCl₅ → Cl* + [C₆H₁₃S]MoCl₄, where the inhibitor's group is in square brackets. Its top is a constrained structure, and no saddle. Somewhere on its path other bonds changed too, or an inhibitor was pushed up.", "r²SCAN+rVV10": -0.7, "rev-vdW-DF2": -0.6, "optB88-vdW": -0.9, "HSE06-D3(BJ)": -0.82}, {"member": "MoO₂Cl₂ [dichlorodioxomolybdenum]", "note": "[C₆H₁₃S]* + MoO₂Cl₂ → Cl* + [C₆H₁₃S]MoO₂Cl, where the inhibitor's group is in square brackets. Its top is a constrained structure, and no saddle. Somewhere on its path other bonds changed too, or an inhibitor was pushed up. Its products apart lie higher still.", "r²SCAN+rVV10": 0.02, "rev-vdW-DF2": 0.19, "optB88-vdW": -0.01, "HSE06-D3(BJ)": 0.02}], "agreement": {"margin": 0.1, "all methods": {"on_each_member's_sign": {"agree": 2, "disagree": 0, "too_close_to_tell": 1}, "on_each_pair's_order": {"agree": 3, "disagree": 0}}, "rev-vdW-DF2 against r²SCAN+rVV10": {"on_each_member's_sign": {"agree": 2, "disagree": 0, "too_close_to_tell": 1}, "on_each_pair's_order": {"agree": 3, "disagree": 0}, "mean_difference": 0.17, "mean_absolute_difference_as_percent_of_the_mean_size": 20.1, "mean_absolute_difference_in_changes_between_members_as_percent_of_their_mean_size": 5.6}, "optB88-vdW against r²SCAN+rVV10": {"on_each_member's_sign": {"agree": 2, "disagree": 0, "too_close_to_tell": 1}, "on_each_pair's_order": {"agree": 3, "disagree": 0}, "mean_difference": -0.143, "mean_absolute_difference_as_percent_of_the_mean_size": 16.9, "mean_absolute_difference_in_changes_between_members_as_percent_of_their_mean_size": 6.7}, "HSE06-D3(BJ) against r²SCAN+rVV10": {"on_each_member's_sign": {"agree": 2, "disagree": 0, "too_close_to_tell": 1}, "on_each_pair's_order": {"agree": 3, "disagree": 0}, "mean_difference": -0.02, "mean_absolute_difference_as_percent_of_the_mean_size": 7.1, "mean_absolute_difference_in_changes_between_members_as_percent_of_their_mean_size": 7.1}}}]}